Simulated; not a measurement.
{"material": "Fm-3m K₂O(110) on Pnma YF₃(010)", "family": "junctions of semiconductors and insulators", "design": {"substrate": "YF3", "film": "K2O", "fit": 1}, "method": "One abrupt interface between two stoichiometric slabs in vacuum, at 0 K, with the film strained to the substrate. Indices are on the axes of each space group's standard setting. Each crystal was relaxed beforehand in r²SCAN+rVV10 in VASP. The learned potential PET-MAD ranked its faces and endings, and with D3 chose the arrangement, and but for magnetic metals and some other magnets set the film's thinning and inner displacements and each slab's far face, which DFT holds as they are. r²SCAN+rVV10 in our DFT code (PAW, 480 eV, dipole correction) relaxed up to 6 Å on each side of the interface, and the same atoms of each slab alone, for up to three pairs of endings. The values are those of the pair with the highest work of separation less the cost of its two cuts, which is the potential's less what the bare slabs gain in DFT. Band edges are those of the unstrained bulk crystals in HSE06, plus any spin–orbit shift from r²SCAN in VASP, lined up by the atoms' potentials in each slab's middle, and followed to the interface along any field there.", "check_against_measurements": {"summary": "The valence offsets were compared with published measurements on 103 pairs, whatever face was measured, and the conduction offsets on 40, many of them derived from measured gaps. They were 0.91 and 0.93 eV off (root mean square). Half of the valence offsets were within 0.38 eV, but 19 missed by over 1 eV, and the worst by 3.9 eV. Sorted afterwards, those with a face that is said to be made neutral by a partly filled plane, or with a warning of a field, did no better than predicting no change, and those with a gap of over 6 eV were about 1.2 eV off. The work and the dipole are unchecked. About a fifth of the library was added after this comparison: most of its magnets, ordered alloys and semimetals, every crystal of over 24 atoms, and those with Pr, Nd or a noble gas.", "properties": {"valence offset": {"bar": "missed, with a mean error in a change of 0.92 eV, against a bar of 0.35 and 1.76 for predicting no change", "least_change_taken_as_resolved": "0.95 eV"}, "conduction offset": {"bar": "missed, with a mean error in a change of 0.70 eV, against a bar of 0.35 and 1.42 for predicting no change", "least_change_taken_as_resolved": "0.95 eV"}}}, "known_limit": "Our DFT code often warns that a k-mesh, which is shifted off Γ, lacks the crystal's symmetry. For 107 bulk crystals with that warning, the HSE06 gaps were within 0.1 eV of VASP's. Its effect on the slabs is untested.", "warnings": ["Nothing tests how far the two crystals would react in time, or whether this interface could be grown. Other faces, endings or oxygen contents can give very different values."], "caution": "Some of these results are doubtful; see the notes after them.", "substrate": {"formula": "YF3", "space_group": "Pnma", "lattice_lengths_A": [6.37, 6.835, 4.34], "face": "(010)", "cells_in_the_ending": 1, "outer_planes_before_relaxing": "F₂, Y₂F₂ at 1.3 Å, F₂ at 2.6 Å", "on_the_relaxed_bare_face": "each element's outermost atom lies at a depth of 0.0 Å for F and 1.3 Å for Y", "hse06_gap_eV": 10.31, "r2scan_rvv10_gap_without_spin_orbit_coupling_eV": 8.72, "spin_orbit_coupling_included": true, "bare_ionisation_energy_eV": 10.79, "bare_electron_affinity_eV": 0.48}, "film": {"formula": "K2O", "space_group": "Fm-3m", "lattice_lengths_A": [6.331, 6.331, 6.331], "face": "(110)", "cells_in_the_ending": 1, "outer_planes_before_relaxing": "K₂O, K₂O at 2.2 Å", "on_the_relaxed_bare_face": "each element's outermost atom lies at a depth of 0.0 Å for K and 0.3 Å for O", "note": "The lattice lengths are the unstrained crystal's, and the bare levels the strained film's.", "hse06_gap_eV": 3.22, "r2scan_rvv10_gap_without_spin_orbit_coupling_eV": 2.21, "spin_orbit_coupling_included": false, "bare_ionisation_energy_eV": 3.01, "bare_electron_affinity_eV": -0.2}, "fit": "1 cell of K₂O(110) on 1 of YF₃(010), with [1-10] along [001], in 27.6 Å² and 75 atoms; the film is strained by +0.6% and −3.1% in the plane and +1.9% along its normal", "values": {"valence_offset_eV": 3.87, "conduction_offset_eV": -3.22, "work_of_separation_J_per_m2": 1.14, "shortest_distance_across_A": 2.1, "interface_dipole_eV": -3.91, "alignment": "straddling (type I), with the lower conduction edge in K₂O and the higher valence edge in K₂O"}, "standard_errors": {}, "definitions": {"valence_offset_eV": "The film's valence edge less the substrate's.", "conduction_offset_eV": "The film's conduction edge less the substrate's.", "work_of_separation_J_per_m2": "The energy to part the interface into two relaxed slabs, with the film still strained.", "shortest_distance_across_A": "The shortest distance between an atom of the substrate and one of the film.", "interface_dipole_eV": "How far joining raises the film's levels against the substrate's, from where a common vacuum level puts them."}, "search": ["the learned potential PET-MAD, with D3's dispersion, relaxed 32 placings, and has a work of separation of 0.66 J/m² for this one", "YF₃ ends, before relaxing and in one cell of its face, in F₂, Y₂F₂ at 1.3 Å, F₂ at 2.6 Å", "K₂O ends, before relaxing and in one cell of its face, in K₂O, K₂O at 2.2 Å"], "other_endings": [], "bonding": "shortest distance across 2.10 Å (O–Y, the film's atom first); contacts within 1.17 times their covalent radii and 0.7 Å of both atoms' shortest: O–Y 3.6 per nm² at 2.10 Å, K–F 25.3 per nm² at 2.50–2.83 Å", "structure": {"cell_A": [[4.34, 0.0, 0.0], [0.0, 6.37, 0.0], [0.0, 0.0, 53.76]], "symbols": "F F Y Y F F F F F F Y Y F F F F F F Y Y F F F F F F Y Y F F F F F F Y Y F F F F F F Y Y F F F F K K O K K O K K O K K O K K O K K O K K O K K O K K O", "substrate_atoms": 48, "positions_from_the_learned_potential_A": [[2.77, 4.19, 6.73], [3.74, 1.01, 6.73], [4.0, 5.56, 8.0], [2.51, 2.38, 8.0], [0.45, 3.32, 7.95], [1.73, 0.13, 7.95], [3.79, 1.05, 9.31], [2.72, 4.24, 9.31], [0.52, 5.33, 10.15], [1.65, 2.14, 10.15], [0.27, 0.84, 11.44], [1.89, 4.02, 11.44], [3.97, 3.05, 11.45], [2.54, 6.23, 11.45], [1.66, 2.13, 12.73], [0.51, 5.31, 12.73], [2.68, 4.24, 13.59], [3.83, 1.06, 13.59], [4.07, 5.54, 14.87], [2.44, 2.35, 14.87], [0.37, 3.32, 14.87], [1.8, 0.13, 14.87], [3.83, 1.06, 16.15], [2.68, 4.24, 16.15], [0.51, 5.31, 17.01], [1.66, 2.13, 17.01], [0.27, 0.83, 18.29], [1.9, 4.02, 18.29], [3.97, 3.05, 18.29], [2.54, 6.24, 18.29], [1.66, 2.13, 19.56], [0.51, 5.31, 19.56], [2.68, 4.24, 20.43], [3.83, 1.06, 20.43], [4.07, 5.53, 21.67], [2.44, 2.33, 21.67], [0.36, 3.32, 21.74], [1.8, 0.12, 21.72], [3.8, 1.04, 23.04], [2.67, 4.23, 23.0], [0.52, 5.35, 23.88], [1.61, 2.09, 23.84], [0.29, 0.83, 25.18], [1.82, 3.98, 25.05], [3.92, 3.08, 25.18], [2.62, 6.21, 25.28], [1.64, 2.18, 26.38], [0.66, 5.28, 26.51], [1.83, 0.08, 47.03], [1.82, 3.09, 47.03], [3.99, 1.58, 46.73], [3.99, 3.17, 44.66], [3.99, 6.35, 44.66], [1.82, 4.76, 44.8], [1.82, 6.35, 42.41], [1.82, 3.18, 42.41], [3.99, 1.58, 42.41], [3.99, 3.16, 40.13], [3.99, 6.36, 40.13], [1.82, 4.76, 40.13], [1.82, 6.35, 37.85], [1.82, 3.18, 37.85], [3.99, 1.58, 37.85], [3.99, 3.16, 35.57], [3.99, 6.36, 35.57], [1.82, 4.76, 35.57], [1.83, 6.35, 33.26], [1.82, 3.18, 33.29], [3.99, 1.58, 33.39], [3.98, 3.17, 31.06], [4.0, 6.34, 31.01], [1.82, 4.76, 31.04], [1.88, 0.17, 28.57], [1.77, 3.18, 28.77], [4.0, 1.61, 28.99]], "relaxed_positions_A": [[2.77, 4.19, 6.73], [3.74, 1.01, 6.73], [4.0, 5.56, 8.0], [2.51, 2.38, 8.0], [0.45, 3.32, 7.95], [1.73, 0.13, 7.95], [3.79, 1.05, 9.31], [2.72, 4.24, 9.31], [0.52, 5.33, 10.15], [1.65, 2.14, 10.15], [0.27, 0.84, 11.44], [1.89, 4.02, 11.44], [3.97, 3.05, 11.45], [2.54, 6.23, 11.45], [1.66, 2.13, 12.73], [0.51, 5.31, 12.73], [2.68, 4.24, 13.59], [3.83, 1.06, 13.59], [4.07, 5.54, 14.87], [2.44, 2.35, 14.87], [0.37, 3.32, 14.87], [1.8, 0.13, 14.87], [3.83, 1.06, 16.15], [2.68, 4.24, 16.15], [0.51, 5.31, 17.01], [1.66, 2.13, 17.01], [0.27, 0.83, 18.29], [1.9, 4.02, 18.29], [3.97, 3.05, 18.29], [2.54, 6.24, 18.29], [1.66, 2.13, 19.56], [0.51, 5.31, 19.56], [2.68, 4.24, 20.43], [3.83, 1.06, 20.43], [4.05, 5.57, 21.72], [2.42, 2.34, 21.68], [0.36, 3.38, 21.7], [1.75, 0.12, 21.64], [3.61, 0.98, 23.05], [2.69, 4.25, 22.99], [0.58, 5.5, 24.07], [1.42, 2.1, 23.66], [-0.1, 0.9, 25.5], [1.7, 3.84, 24.94], [3.9, 3.11, 25.16], [2.83, 5.58, 25.69], [2.02, 1.74, 25.98], [1.01, 4.23, 27.01], [2.51, -0.44, 46.23], [2.51, 2.57, 46.23], [4.68, 1.06, 45.93], [4.68, 2.65, 43.86], [4.68, 5.84, 43.86], [2.51, 4.25, 44.0], [2.51, 5.83, 41.61], [2.51, 2.66, 41.61], [4.68, 1.06, 41.61], [4.68, 2.65, 39.33], [4.68, 5.84, 39.33], [2.51, 4.24, 39.33], [2.51, 5.83, 37.05], [2.51, 2.66, 37.05], [4.68, 1.06, 37.05], [4.68, 2.65, 34.77], [4.68, 5.84, 34.77], [2.51, 4.24, 34.77], [2.49, 5.82, 32.51], [2.55, 2.66, 32.5], [4.69, 1.04, 32.43], [4.84, 2.55, 30.15], [4.58, 5.72, 30.22], [2.53, 4.21, 30.34], [2.16, -0.17, 28.05], [3.16, 3.26, 27.85], [4.31, 0.97, 27.6]], "largest_force_eV_per_A": 0.031}, "notes_on_the_results": {"warnings": ["The joined cell has rearranged, moving an atom of F in YF₃ by 1.3 Å, and another search could end elsewhere.", "The crystals have begun to react or mix, and the values include that. These atoms have lost at least half of their shortest bonds to their own crystal, and are bonded to the other: 1 F of YF₃ (from Y to K)."]}, "run_times": ["structure search with the learned potential PET-MAD and D3 (75 atoms): 203 s on 16 vCPUs (AMD EPYC).", "r²SCAN+rVV10 potentials and edges of a bulk crystal in our DFT code, 2 runs (3 to 16 atoms): 5 to 8 s each on 16 vCPUs (AMD EPYC).", "HSE06 band edges of a bulk crystal in our DFT code, 2 runs (3 to 16 atoms): 5 to 9 s each on 16 vCPUs (AMD EPYC, Intel Xeon).", "r²SCAN+rVV10 relaxation of a slab in our DFT code (75 atoms): 2,058 s on 16 vCPUs (Intel Xeon).", "r²SCAN+rVV10 relaxation of a slab in our DFT code, 3 runs (27 to 75 atoms): 33 to 304 s each on 16 vCPUs (Intel Xeon).", "r²SCAN+rVV10 single point of a slab in our DFT code, 3 runs (27 to 75 atoms): 15 to 205 s each on 16 vCPUs (AMD EPYC, Intel Xeon)."]}